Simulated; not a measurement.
{"property": "cleavage with guests", "host": "Si", "host_structure": "diamond-cubic", "plane": "(1 1 1)", "guest": "Fe between sites", "coverage": "1.95 per nm², which is 1 in 4 of the plane's own cells", "series": ["The cleavage of diamond-cubic Si on (1 1 1), with guests between sites, 1 in 4 cells", "The cleavage of diamond-cubic Si on (1 1 1), with Fe between sites"], "definition": "The guests lie in an ordered sheet at the cut. The work of separation is the energy to part the crystal at a cut, per unit area, and so is the sum of the two new faces' energies. The rigid one moves the two sides apart with no atom relaxed, and the traction is its slope with the opening. The relaxed work's change for each guest is the guest's energy on the new face less that in the crystal, which is the segregation energy in Rice and Wang's theory of embrittlement. A negative one weakens the crystal. The number of guests is fixed, as in a fast fracture, and every cell is neutral. The relaxed work takes them from their lowest form in the crystal to their lowest on a face, and the rigid one parts the crystal as it has relaxed around them. The rigid values are those of one cut. The cut one layer further along, or one that leaves the guests on the other half, can be weaker. Other defects of the same atoms in the crystal, such as a guest on a host atom's site, with that atom pushed out, weren't searched, and may be lower. The z axis is the plane's normal, so a slab's upper face is (1 1 1).", "method": "r²SCAN in VASP 6.6.1 (a patched build), on 48 sites that are 18.8 Å thick, in a cell of 7.69 × 7.69 Å at 60°, with about 12.5 Å of vacuum once they're apart. The learned potential PET-MAD ranked the plane's cuts, of which r²SCAN's lowest was taken, and searched the clean faces for a reconstruction in this cell. It then relaxed the guest from a grid over the faces and from just under them, and from the crystal's empty spheres and bonds near the cut, in 237 relaxations. r²SCAN relaxed the lowest forms, and every value and structure here is DFT's. In the crystal the plane's lattice and the cell's lean were held, and its height relaxed on the coarser mesh, so the traction at no opening isn't quite zero. The guest started from 9 and 3 μB, which VASP spreads over all its valence electrons, so that its d shell gets under half. Proposed forms in which a layer peels off, or a whole dense plane of a clean face slides onto other sites, were left out, since in a metastable crystal they begin another phase. The slab's middle, with 16 of its atoms, was held as in the crystal. The rest was relaxed on 9 k-points, and the energy is on 25 k-points, with Gaussian smearing of 0.1 eV and, where its faces differ, a dipole correction. A relaxation had that only if the slab has a gap and its two vacuum levels differ by over 1 eV. The closed cell has the same points in the plane, and its cut was opened by lengthening its third vector, with fewer points along that as it opens. All values are from plane waves to 600 eV and the PAW datasets Si and Fe_sv_GW. Stresses were corrected for the basis's Pulay stress. Moments, parallel on each face, were tried on the atoms that lose bonds, in the rigid cut and in any low slab with a gap under 0.6 eV. A magnetic state is given if it's over 4 meV lower, so where moments are just setting in, a traction can be too high by a few per cent of the peak. PBEsol and r²SCAN+rVV10 repeated the key energies, and the traction at r²SCAN's peak, as single points on its structures, strained to their own lattices, but for r²SCAN+rVV10, which is on r²SCAN's. HSE06 repeated the relaxed work on the unstrained structures and 4 k-points, with r²SCAN's change to the finer mesh added. The other functionals had the starting moments of r²SCAN's magnetic states, and tried no others. Bader's charges are from critic2. Its grid moves them by up to 0.07 e among the perfect crystal's like atoms, whose mean is given. In Si's buckled faces they make the raised atoms positive, though those are usually held to take the electrons, so they aren't a measure of how the dangling bonds are filled. Neighbours are listed out to 2.87 Å, or to 1.22 times the nearest one's distance if that is more, and gaps are those on the k-mesh. There is no spin–orbit coupling, zero-point motion or temperature.", "known_errors": "Values of this sort haven't been checked against measurements. In a few tests, a finer k-mesh, a thicker slab or single points in a second code, our DFT code, moved a guest's change in the relaxed work by about 0.01 eV, or under 1% of its cell's work. A harder search of 9 random cases moved none by over 0.01 eV. Those forms are included, but a face, or a guest on a site, may have a lower one too. The changes in the rigid work and the traction depend far more on the guest's form, and on how it lies to the cut: with N in AlN, two equally low forms give the first as 0.0 and −1.0 eV. ", "doubts": ["Some of these results are doubtful; see the notes after them."], "change_in_the_relaxed_work_eV_per_guest": {"r2SCAN": -0.99, "PBEsol": -0.84, "r2SCAN+rVV10": -0.95, "HSE06": -1.32}, "agreement_on_that_change": "The methods agree on the sign. They span 0.48 eV, or 47% of their mean size.", "change_in_the_relaxed_work_percent": {"r2SCAN": -10.2, "PBEsol": -9.3, "r2SCAN+rVV10": -9.0, "HSE06": -13.5}, "change_in_the_rigid_work_eV_per_guest": {"r2SCAN": -0.95, "PBEsol": -0.53, "r2SCAN+rVV10": -0.86}, "change_in_the_peak_traction_percent": {"r2SCAN": -11.8, "PBEsol": -7.5, "r2SCAN+rVV10": -11.2}, "agreement_on_the_traction's_change": "The methods agree on the sign. They span 4.3 percentage points, or 42% of their mean size.", "relaxed_work_of_separation_J_per_m2": {"with_guests": {"r2SCAN": 2.72, "PBEsol": 2.57, "r2SCAN+rVV10": 3.0, "HSE06": 2.65}, "clean": {"r2SCAN": 3.03, "PBEsol": 2.84, "r2SCAN+rVV10": 3.3, "HSE06": 3.06}}, "peak_traction_GPa": {"with_guests": {"r2SCAN": 19.6, "PBEsol": 19.8, "r2SCAN+rVV10": 20.2}, "clean": {"r2SCAN": 22.2, "PBEsol": 21.4, "r2SCAN+rVV10": 22.7}}, "cut": {"bonds_broken_in_the_cell": "4 Si–Si of 2.36 Å", "outermost_atoms": "4 Si on both faces", "gap_between_its_atomic_planes_ang": 2.36}, "perfect_crystal_r2SCAN": {"space_group": "Fd-3m (227)", "conventional_cell_to_which_the_indices_refer": {"a_ang": 5.44}, "gap_eV": 0.8, "atoms": [{"element": "Si", "neighbours_ang": "4 Si at 2.356", "bader_charge_e": 0.0}]}, "guest_in_the_crystal_r2SCAN": {"distance_from_the_cut's_middle_ang": 0.39, "neighbours_ang": "3 Si at 2.378, 1 Si at 2.389, 6 Si at 2.730", "bader_charge_e": 0.18, "moment_muB": 1.92, "expansion_along_the_normal_ang": 0.0, "gap_eV": 0.25, "starts_on_the_coarser_mesh": [{"start": "one of the search's, from 9 μB on the guest", "ended": "as the one given"}, {"start": "one of the search's, from 3 μB on the guest", "energy_eV": 0.0}, {"start": "a shake of the best", "energy_eV": 0.0}], "structure": {"cell_ang": [[7.693, 0.0, 0.0], [3.847, 6.663, 0.0], [0.0, 0.0, 18.847]], "atoms_ang": ["Si 1.924 1.120 1.179", "Si 3.840 2.226 1.951", "Si 3.848 2.230 4.307", "Si 5.771 3.340 5.092", "Si 5.771 3.340 7.449", "Si 7.693 4.450 8.237", "Si 7.694 4.450 10.593", "Si 9.618 5.561 11.376", "Si 9.618 5.561 13.731", "Si 11.536 6.669 14.524", "Si 11.551 6.677 16.877", "Si 13.464 7.782 17.685", "Si 3.853 4.448 1.181", "Si 5.771 5.570 1.951", "Si 5.771 5.561 4.307", "Si 7.689 6.675 5.098", "Si 7.694 6.672 7.455", "Si 9.618 7.783 8.237", "Si 9.618 7.783 10.593", "Si 11.542 8.892 11.379", "Si 11.546 8.890 13.736", "Si 13.464 10.009 14.524", "Si 13.464 9.992 16.877", "Si 15.406 11.103 17.659", "Si 5.771 1.126 1.181", "Si 7.702 2.226 1.951", "Si 7.694 2.230 4.307", "Si 9.618 3.334 5.098", "Si 9.618 3.340 7.455", "Si 11.542 4.450 8.237", "Si 11.542 4.450 10.593", "Si 13.464 5.562 11.379", "Si 13.464 5.567 13.736", "Si 15.393 6.669 14.524", "Si 15.378 6.677 16.877", "Si 17.311 7.804 17.659", "Si 7.689 4.448 1.181", "Si 9.618 5.561 1.994", "Si 9.618 5.561 4.338", "Si 11.547 6.675 5.098", "Si 11.541 6.672 7.455", "Si 13.464 7.782 8.239", "Si 13.464 7.782 10.593", "Si 15.387 8.892 11.379", "Si 15.383 8.890 13.736", "Si 17.311 10.003 14.502", "Si 17.311 10.003 16.854", "Si 19.216 11.103 17.659", "Fe 9.618 5.561 18.452"]}}, "guest_on_a_face_r2SCAN": {"face": "upper", "height_over_the_host's_outermost_atom_ang": -2.35, "neighbours_ang": "1 Si at 2.351, 1 Si at 2.387, 3 Si at 2.446, 1 Si at 2.641", "bader_charge_e": 0.21, "moment_muB": 2.44, "slab_gap_eV": 0.0, "work_function_eV": {"upper_face": 4.51, "lower_face": 4.77}, "moment_muB_per_cell": 2.47, "starts_on_the_coarser_mesh": [{"start": "one of the search's, from 9 μB on the guest", "energy_eV": 0.26, "face": "upper", "height_over_the_host's_outermost_atom_ang": 0.82, "neighbours_ang": "3 Si at 2.363, 3 Si at 2.785", "moment_muB": 3.21}, {"start": "one of the search's, from 3 μB on the guest", "energy_eV": 0.26, "face": "upper", "height_over_the_host's_outermost_atom_ang": 0.83, "neighbours_ang": "3 Si at 2.367, 3 Si at 2.792", "moment_muB": 3.21}, {"start": "one of the search's, from 9 μB on the guest", "energy_eV": 0.74, "face": "upper", "height_over_the_host's_outermost_atom_ang": -0.24, "neighbours_ang": "2 Si at 2.317, 2 Si at 2.357, 1 Si at 2.450, 1 Si at 2.533", "moment_muB": 2.03}, {"start": "one of the search's, from 9 μB on the guest", "energy_eV": 0.54, "face": "upper", "height_over_the_host's_outermost_atom_ang": -2.56, "neighbours_ang": "1 Si at 2.164, 2 Si at 2.288, 1 Si at 2.437, 2 Si at 2.560, 1 Si at 2.601, 1 Si at 2.647"}, {"start": "a trial of moments on the proposal", "energy_eV": 0.28, "face": "upper", "height_over_the_host's_outermost_atom_ang": 0.84, "neighbours_ang": "3 Si at 2.368, 3 Si at 2.798", "moment_muB": 3.22}, {"start": "a trial of moments on the proposal", "energy_eV": 0.75, "face": "upper", "height_over_the_host's_outermost_atom_ang": -0.22, "neighbours_ang": "2 Si at 2.317, 2 Si at 2.359, 1 Si at 2.448, 1 Si at 2.534", "moment_muB": 2.02}, {"start": "a trial of moments on the proposal", "ended": "as the one given"}, {"start": "a shake of the best", "energy_eV": 0.0}], "structure": {"cell_ang": [[7.693, 0.0, 0.0], [3.847, 6.663, 0.0], [0.0, 0.0, 29.0]], "atoms_ang": ["Si 1.920 0.035 5.832", "Si 3.843 1.135 6.393", "Si 3.843 2.316 9.361", "Si 5.766 3.331 10.246", "Si 5.766 3.333 12.532", "Si 7.690 4.444 13.317", "Si 7.690 4.444 15.673", "Si 9.613 5.554 16.458", "Si 9.639 5.569 18.747", "Si 11.536 6.621 19.616", "Si 11.536 7.768 23.063", "Si 13.504 8.850 22.629", "Si 3.843 3.332 7.146", "Si 5.766 4.727 7.150", "Si 5.767 5.499 9.385", "Si 7.690 6.681 10.084", "Si 7.690 6.665 12.532", "Si 9.613 7.775 13.317", "Si 9.613 7.775 15.673", "Si 11.536 8.886 16.458", "Si 11.536 8.902 18.925", "Si 13.442 10.082 19.719", "Si 13.437 11.078 21.915", "Si 15.383 12.425 21.837", "Si 5.766 0.035 5.832", "Si 7.690 1.135 6.393", "Si 7.690 2.317 9.362", "Si 9.614 3.331 10.246", "Si 9.613 3.333 12.532", "Si 11.536 4.444 13.317", "Si 11.536 4.444 15.673", "Si 13.460 5.554 16.458", "Si 13.434 5.569 18.747", "Si 15.383 6.558 19.594", "Si 15.383 7.716 23.489", "Si 17.263 8.850 22.629", "Si 7.690 3.331 7.147", "Si 9.613 4.727 7.150", "Si 9.613 5.499 9.385", "Si 11.536 6.681 10.083", "Si 11.536 6.665 12.532", "Si 13.460 7.775 13.317", "Si 13.460 7.775 15.673", "Si 15.383 8.886 16.458", "Si 15.383 8.951 18.855", "Si 17.324 10.082 19.719", "Si 17.329 11.078 21.915", "Si 19.230 12.524 21.933", "Fe 15.383 8.379 21.136"]}}, "clean_slab_r2SCAN": {"ionisation_energy_of_the_highest_filled_level_which_may_be_a_surface_state_eV": 4.97, "largest_move_from_the_crystal's_sites_ang": 1.62, "gain_over_the_plane's_own_cell_by_reconstructing_J_per_m2": 0.12}, "rigid_opening_with_guests_r2SCAN": {"columns": ["opening_ang", "energy_J_per_m2", "traction_GPa", "gap_eV", "largest_moment_muB"], "rows": ["0 | 0.0 | 0.02 | 0.25 | 1.92", "0.25 | 0.243 | 16.2 | 0.22 | 2.05", "0.45 | 0.607 | 19.4 | 0.21 | 2.16", "0.53 | 0.764 | 19.6 | 0.21 | 2.21", "0.65 | 0.998 | 19.3 | 0.22 | 2.29", "0.9 | 1.457 | 17.3 | 0.22 | 2.48", "1.4 | 2.18 | 11.3 | 0.26 | 2.86", "2.2 | 2.706 | 3.1 | 0.44 | 3.1", "apart | 2.896 | – | 0.46 | 3.14"]}, "rigid_opening_clean_r2SCAN": {"columns": ["opening_ang", "energy_J_per_m2", "traction_GPa", "gap_eV", "largest_moment_muB"], "rows": ["0 | 0.0 | 0.01 | 0.81 | –", "0.25 | 0.252 | 17.1 | 0.78 | –", "0.45 | 0.648 | 21.6 | 0.74 | –", "0.6 | 0.979 | 22.2 | 0.7 | –", "0.65 | 1.09 | 22.2 | 0.68 | –", "0.9 | 1.627 | 20.5 | 0.51 | –", "1.4 | 2.517 | 13.9 | 0.2 | 0.09", "2.2 | 3.052 | 2.63 | 0.53 | 0.24", "apart | 3.193 | – | 0.68 | 0.26"]}, "notes_on_the_results": {"doubts": ["The clean slab's relaxation reaches its held middle, whose bonds changed by up to 4.2% and whose forces reach 0.6 eV/Å. So a thicker slab may give a lower work."]}, "run_times": ["r²SCAN relaxation of the crystal, in VASP (2 atoms): 70 s on 16 vCPUs (AMD EPYC).", "a search of cuts and their faces on the learned potential PET-MAD (12 atoms): 92 s on 16 vCPUs (AMD EPYC).", "r²SCAN relaxation of a slab, in VASP, 2 runs (12 atoms): 86 to 318 s each on 16 vCPUs (AMD EPYC).", "r²SCAN relaxation of a slab, from a shake, in VASP (12 atoms): 446 s on 16 vCPUs (AMD EPYC).", "a search of faces in a wider cell on the learned potential PET-MAD (48 atoms): 636 s on 16 vCPUs (AMD EPYC).", "r²SCAN relaxation of a slab, in VASP, 13 runs (48 to 49 atoms): 457 to 13,929 s each on 32 vCPUs (AMD EPYC, Intel Xeon).", "r²SCAN trial of moments, in VASP, 9 runs (48 to 49 atoms): 576 to 6,840 s each on 32 vCPUs (AMD EPYC, Intel Xeon).", "r²SCAN relaxation of a slab, from a shake, in VASP, 2 runs (48 to 49 atoms): 755 to 1,824 s each on 32 vCPUs (AMD EPYC, Intel Xeon).", "a search of a guest's sites on the learned potential PET-MAD (48 atoms): 267 s on 16 vCPUs (AMD EPYC).", "r²SCAN single point of the closed cell, in VASP, 5 runs (48 to 49 atoms): 81 to 637 s each on 32 vCPUs (AMD EPYC, Intel Xeon).", "r²SCAN single point of a slab, in VASP, 6 runs (48 to 49 atoms): 183 to 2,476 s each on 32 vCPUs (AMD EPYC, Intel Xeon).", "r²SCAN single point of a partly opened cut, in VASP, 14 runs (48 to 49 atoms): 276 to 2,932 s each on 32 vCPUs (AMD EPYC, Intel Xeon).", "PBEsol relaxation of the crystal, in VASP (2 atoms): 32 s on 16 vCPUs (AMD EPYC).", "PBEsol single point of the closed cell, in VASP, 2 runs (48 to 49 atoms): 170 to 382 s each on 32 vCPUs (AMD EPYC).", "PBEsol single point of a slab, in VASP, 4 runs (48 to 49 atoms): 252 to 1,493 s each on 32 vCPUs (AMD EPYC).", "PBEsol single point of a partly opened cut, in VASP, 2 runs (48 to 49 atoms): 192 to 524 s each on 32 vCPUs (AMD EPYC).", "r²SCAN+rVV10 single point of the closed cell, in VASP, 2 runs (48 to 49 atoms): 170 to 585 s each on 32 vCPUs (AMD EPYC).", "r²SCAN+rVV10 single point of a slab, in VASP, 4 runs (48 to 49 atoms): 531 to 1,983 s each on 32 vCPUs (AMD EPYC).", "r²SCAN+rVV10 single point of a partly opened cut, in VASP, 2 runs (48 to 49 atoms): 390 to 1,150 s each on 32 vCPUs (AMD EPYC, Intel Xeon).", "HSE06 single point of the closed cell, in VASP, 2 runs (48 to 49 atoms): 252 to 3,068 s each on 32 vCPUs (AMD EPYC, Intel Xeon).", "HSE06 single point of a slab, in VASP, 2 runs (48 to 49 atoms): 743 to 5,978 s each on 32 vCPUs (AMD EPYC, Intel Xeon).", "a search of a guest's sites under the faces on the learned potential PET-MAD, 2 runs (48 atoms): 55 to 68 s each on 16 vCPUs (AMD EPYC, Intel Xeon).", "a search of a guest's sites in the crystal on the learned potential PET-MAD (48 atoms): 171 s on 16 vCPUs (AMD EPYC).", "r²SCAN relaxation of the crystal with its guest, in VASP, 2 runs (49 atoms): 939 to 1,030 s each on 32 vCPUs (AMD EPYC, Intel Xeon).", "r²SCAN relaxation of the crystal with its guest, from a shake, in VASP (49 atoms): 1,922 s on 32 vCPUs (AMD EPYC)."]}